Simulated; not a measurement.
{"reaction": "NbF5 + CH3 → NbF4 + CH3F", "what": "Abstraction in the gas: CH3 takes F from Nb.", "about": "One reaction of two uncharged molecules in the gas. The first is a precursor for atomic layer or chemical vapour deposition, a fragment of one or the product of its earlier exchanges, and the other a co-reactant, etchant, by-product or radical that it may meet. Such reactions run where doses overlap, and are only analogues of those on a surface. The reaction was listed by rule, so the same pair may react faster in another way, and its molecules may never have been made. Each is taken as a monomer, though some, such as BH3 and many of Al's, dimerise. Formulas show which atoms are joined, and no multiple bonds.", "method": {"program": "PySCF 2.15.1, in Gaussian basis sets with density fitting. Elements beyond Kr have scalar-relativistic core potentials, and lighter ones no relativity.", "search": "The learned potential OrbMol-v2 searched each molecule's shapes, conformers and spins. It sought the path from random guesses with the bonds half made, and by drawing the free molecules together, and followed each saddle down on both sides. Isomers of one complex are taken to interconvert freely.", "structures": "The lowest few forms of each molecule and the lowest path's saddles were relaxed in ωB97X-D3(BJ), in def2-TZVP with def2-SVP on C and H. So were that path's intermediates, and the reactants' complex and the deepest one where the potential binds them by over 34 kJ/mol, in one whole spin. That functional also gave the harmonic vibrations (by finite differences), the dipoles, the Mayer bond orders and the Hirshfeld charges, whose free atoms are spherical, spin-restricted Hartree–Fock ones.", "energies": "Single points on those structures in def2-TZVPD, with no counterpoise correction. ωB97M-V is the main method, and each molecule has the spin that is lowest in it. Open shells are unrestricted, and so is a singlet saddle, pair's complex or molecule with a partly filled d shell, where ωB97X-D3(BJ) finds that lower. Those states were tested for stability only in that functional, from which the others start. The d⁰ molecules of Cr, Ru and Os were tested too, unless a doubt says otherwise, but are taken as open shells only where all four functionals prefer that by 8 kJ/mol or more, since exact exchange favours it. Other singlet molecules are restricted and untested. r²SCAN has no exact exchange, and usually puts barriers too low. Spin–orbit coupling is left out, but for the levels of free O, OH and halogen atoms, which are from separate first-order PBE0 runs in our DFT code.", "CCSD(T)": "On restricted Hartree–Fock orbitals with a frozen core, in def2-TZVPP, plus MP2's change on going to def2-QZVPP. It isn't extrapolated to a complete basis. Transition metals' outer s and p shells, and the d shells of Ga to Br and In to I, are correlated in these valence bases with no counterpoise correction, which overbinds their saddles and complexes (by up to 26 kJ/mol, or 39%, in a few tests in MP2).", "thermal_terms": "Ideal gases at 1 bar, of rigid rotors with unscaled harmonic vibrations, each in one conformer. The entropy of modes under about 100 cm⁻¹ is damped by Grimme's formula. All the methods share these terms.", "rates": "Transition-state theory from the free reactants over each saddle, with Eckart's tunnelling. That is in series with their meeting, as hard spheres 5 Å across, and with the products' parting, by detailed balance with such a meeting (or for a single product, with its falling apart at kT/h). They're forward rates, in the limit of high pressure, with any complex in a steady state. An error of 10 kJ/mol changes one eightfold at 300 °C. The shared entropies' error can be tenfold too, and isn't in the spread."}, "known_errors": ["Against measurements on small molecules, ωB97M-V missed three of our five marks. Its reaction enthalpies are off by 7 kJ/mol on average (8%) in 27 cases with no transition metal, which passed, and by 20 (24%) in 14 with one, which missed. Its 16 rates of abstraction are off threefold on average, which passed. Its 12 other rates are off twentyfold, and their changes between like cases by 106%, which missed. The worst are its only two of transition metals: Ti(NMe2)4 with NH3 is ten million times too slow, for no known reason, and Fe(CO)4 with H2, which changes spin, 20,000 times too fast. Its 20 activation energies are off by 7 kJ/mol (42%), which missed. In that order CCSD(T), which lacks that Ti case, is off by 6%, 16%, elevenfold, eightfold and 21%. Four more cases have no calculated rate. Nearly all the rates are of silanes and germanes, and none is of Mo, W, Ru, Rh or Ir, nor of an exchange between centres, a silylation, an addition to an oxo or a transfer of O.", "In 47 random cases with a rate, most of them small, a separate search from other random starts gave one over ten times higher in 1 (2%), by 300,000 times, and over ten times lower in 2.", "DFT refines only the potential's lowest saddle for a stage, unless that fails. "], "molecules": {"NbF5": {"spin": "singlet", "reacting_bonds": ["Nb–F 1.87 Å, order 0.93"], "charges_e": ["Nb +1.16"], "dipole_D": 0.01, "symmetry_number": 6}, "CH3": {"spin": "doublet", "dipole_D": 0.0, "symmetry_number": 6}, "NbF4": {"spin": "doublet", "charges_e": ["Nb +1.03"], "dipole_D": 0.01, "symmetry_number": 4}, "CH3F": {"spin": "singlet", "reacting_bonds": ["C–F 1.39 Å, order 0.86"], "charges_e": ["C -0.01"], "dipole_D": 1.96, "symmetry_number": 3}}, "reaction_enthalpy_at_298_K_kJ_mol": {"ωB97M-V": 41.5, "PW6B95-D3(BJ)": 41.1, "PBE0-D3(BJ)": 49.3, "r²SCAN-D4": 95.2, "CCSD(T)": 59.2, "range": "54.1 kJ/mol, 94% of their mean size", "signs": "agree"}, "of_which_zero_point_kJ_mol": 17.1, "reaction_entropy_at_298_K_J_mol_K": 20.4, "ωB97M-V_reaction_free_energy_at_1_bar_kJ_mol": {"100 °C": 33.9, "200 °C": 32.2, "300 °C": 30.8, "400 °C": 29.6}, "paths": [{"whole_spin": "doublet", "tries": 264, "path": "The lowest found. A lower one may exist.", "stages": [{"saddle_between": "the reactants' complex and the products' complex, by descents in DFT", "imaginary_mode_cm-1": "1073i", "enthalpy_over_the_free_reactants_at_298_K_kJ_mol": {"ωB97M-V": 103.5, "PW6B95-D3(BJ)": 80.2, "PBE0-D3(BJ)": 87.1, "r²SCAN-D4": 81.4, "CCSD(T)": 126.1, "range": "45.9 kJ/mol, 48% of their mean size", "signs": "agree"}, "of_which_zero_point_kJ_mol": 11.2, "entropy_at_298_K_J_mol_K": -121.2, "parting": ["Nb–F 1.98 Å, order 0.59"], "forming": ["C–F 1.90 Å, order 0.26"], "other_bonds_between_the_two": ["Nb–C 3.48 Å, order 0.31"], "charge_on_the_first_reactants_atoms_e": -0.21, "spin_on_them": 0.53, "structure_Å": "Nb 0.00 0.00 0.00; F 1.54 -0.34 -1.19; F -1.05 -0.16 -1.52; F 0.76 -1.25 1.14; F 0.67 1.72 0.25; F -1.54 0.06 1.08; C 2.94 0.87 -1.64; H 3.76 0.27 -1.24; H 2.78 0.87 -2.72; H 2.64 1.75 -1.07"}], "lowest_complexes_found": [{"what": "the reactants' complex", "enthalpy_over_the_free_reactants_at_298_K_kJ_mol": {"ωB97M-V": -21.2, "PW6B95-D3(BJ)": -23.2, "PBE0-D3(BJ)": -20.3, "r²SCAN-D4": -22.4, "range": "2.9 kJ/mol, 13% of their mean size", "signs": "agree"}, "entropy_at_298_K_J_mol_K": -110.2, "parting": ["Nb–F 1.86 Å, order 0.94"], "forming": ["C–F 2.98 Å, order 0.00"], "other_bonds_between_the_two": ["Nb–C 2.80 Å, order 0.37"], "charge_on_the_first_reactants_atoms_e": -0.14, "spin_on_them": 0.16}, {"what": "the products' complex", "enthalpy_over_the_free_reactants_at_298_K_kJ_mol": {"ωB97M-V": -2.0, "PW6B95-D3(BJ)": 2.3, "PBE0-D3(BJ)": 15.3, "r²SCAN-D4": 56.5, "range": "58.5 kJ/mol, 307% of their mean size", "signs": "too near zero to tell"}, "entropy_at_298_K_J_mol_K": -103.2, "parting": ["Nb–F 2.36 Å, order 0.16"], "forming": ["C–F 1.42 Å, order 0.76"], "charge_on_the_first_reactants_atoms_e": -0.23, "spin_on_them": 1.0}]}], "rates": {"°C": [100, 200, 300, 400], "log10_rate_constant_cm3_per_molecule_and_s": {"ωB97M-V": [-27.0, -23.9, -21.9, -20.5], "PW6B95-D3(BJ)": [-23.7, -21.4, -19.8, -18.7], "PBE0-D3(BJ)": [-24.7, -22.1, -20.4, -19.2], "r²SCAN-D4": [-24.2, -21.7, -20.0, -18.8], "CCSD(T)": [-30.1, -26.4, -24.0, -22.2], "range": [6.4, 5.0, 4.2, 3.5]}, "ωB97M-V_log10_chance_per_collision": [-17.7, -14.7, -12.8, -11.4], "ωB97M-V_limited_at_300_°C_by": "a saddle", "ωB97M-V_tunnelling_factor_at_the_highest_saddle": [2.3, 1.6, 1.4, 1.3]}, "run_times": ["search over shapes, conformers and spins, with the learned potential OrbMol-v2, 4 runs (4 to 6 atoms): 13 to 25 s each on 4 vCPUs (AMD EPYC).", "ωB97X-D3(BJ) relaxations and vibrations, and single points in four functionals, in PySCF (6 atoms): 133 s on 8 vCPUs (AMD EPYC).", "ωB97X-D3(BJ) relaxations and vibrations, and single points in four functionals, in PySCF, 2 runs (4 to 5 atoms): 17 to 24 s each on 4 vCPUs (AMD EPYC).", "ωB97X-D3(BJ) relaxations and vibrations, and single points in four functionals, in PySCF (5 atoms): 342 s on 16 vCPUs (AMD EPYC).", "search for a reaction's path, with the learned potential OrbMol-v2, 2 runs (10 atoms): 252 to 431 s each on 16 vCPUs (AMD EPYC).", "ωB97X-D3(BJ) saddle search and vibrations, and single points in four functionals, in PySCF (10 atoms): 1,691 s on 8 vCPUs (AMD EPYC).", "ωB97X-D3(BJ) relaxation of a complex, its vibrations, and single points in four functionals, in PySCF, 2 runs (10 atoms): 761 to 937 s each on 8 vCPUs (AMD EPYC).", "CCSD(T) in a triple-zeta basis, and MP2 in that and a quadruple-zeta one, in PySCF (10 atoms): 6,470 s on 32 vCPUs (Intel Xeon).", "CCSD(T) in a triple-zeta basis, and MP2 in that and a quadruple-zeta one, in PySCF, 2 runs (5 to 6 atoms): 463 to 1,247 s each on 8 vCPUs (AMD EPYC).", "CCSD(T) in a triple-zeta basis, and MP2 in that and a quadruple-zeta one, in PySCF, 2 runs (4 to 5 atoms): 11 to 18 s each on 4 vCPUs (AMD EPYC)."]}